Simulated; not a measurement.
{"material": "Pnma YF₃(010) on I-42d CuInS₂(110)", "family": "junctions of semiconductors and insulators", "design": {"substrate": "CuInS2", "film": "YF3", "fit": 1}, "method": "One abrupt interface between two stoichiometric slabs in vacuum, at 0 K, with the film strained to the substrate. Indices are on the axes of each space group's standard setting. Each crystal was relaxed beforehand in r²SCAN+rVV10 in VASP. The learned potential PET-MAD ranked its faces and endings, and with D3 chose the arrangement, and but for magnetic metals and some other magnets set the film's thinning and inner displacements and each slab's far face, which DFT holds as they are. r²SCAN+rVV10 in our DFT code (PAW, 480 eV, dipole correction) relaxed up to 6 Å on each side of the interface, and the same atoms of each slab alone, for up to three pairs of endings. The values are those of the pair with the highest work of separation less the cost of its two cuts, which is the potential's less what the bare slabs gain in DFT. Band edges are those of the unstrained bulk crystals in HSE06, plus any spin–orbit shift from r²SCAN in VASP, lined up by the atoms' potentials in each slab's middle, and followed to the interface along any field there.", "check_against_measurements": {"summary": "The valence offsets were compared with published measurements on 103 pairs, whatever face was measured, and the conduction offsets on 40, many of them derived from measured gaps. They were 0.91 and 0.93 eV off (root mean square). Half of the valence offsets were within 0.38 eV, but 19 missed by over 1 eV, and the worst by 3.9 eV. Sorted afterwards, those with a face that is said to be made neutral by a partly filled plane, or with a warning of a field, did no better than predicting no change, and those with a gap of over 6 eV were about 1.2 eV off. The work and the dipole are unchecked. About a fifth of the library was added after this comparison: most of its magnets, ordered alloys and semimetals, every crystal of over 24 atoms, and those with Pr, Nd or a noble gas.", "properties": {"valence offset": {"bar": "missed, with a mean error in a change of 0.92 eV, against a bar of 0.35 and 1.76 for predicting no change", "least_change_taken_as_resolved": "0.95 eV"}, "conduction offset": {"bar": "missed, with a mean error in a change of 0.70 eV, against a bar of 0.35 and 1.42 for predicting no change", "least_change_taken_as_resolved": "0.95 eV"}}}, "known_limit": "Our DFT code often warns that a k-mesh, which is shifted off Γ, lacks the crystal's symmetry. For 107 bulk crystals with that warning, the HSE06 gaps were within 0.1 eV of VASP's. Its effect on the slabs is untested.", "warnings": ["Nothing tests how far the two crystals would react in time, or whether this interface could be grown. Other faces, endings or oxygen contents can give very different values."], "caution": "Some of these results are doubtful; see the notes after them.", "substrate": {"formula": "CuInS2", "space_group": "I-42d", "lattice_lengths_A": [5.497, 5.497, 11.102], "face": "(110)", "cells_in_the_ending": 1, "outer_planes_before_relaxing": "CuInS₂, CuInS₂ at 2.1 Å", "on_the_relaxed_bare_face": "each element's outermost atom lies at a depth of 0.0 Å for S, 0.7 Å for In and 0.8 Å for Cu", "hse06_gap_eV": 1.19, "r2scan_rvv10_gap_without_spin_orbit_coupling_eV": 0.36, "spin_orbit_coupling_included": true, "bare_ionisation_energy_eV": 5.83, "bare_electron_affinity_eV": 4.64}, "film": {"formula": "YF3", "space_group": "Pnma", "lattice_lengths_A": [6.37, 6.835, 4.34], "face": "(010)", "cells_in_the_ending": 1, "outer_planes_before_relaxing": "F₂, Y₂F₂ at 1.3 Å, F₂ at 2.6 Å", "on_the_relaxed_bare_face": "each element's outermost atom lies at a depth of 0.0 Å for F and 1.2 Å for Y", "note": "The lattice lengths are the unstrained crystal's, and the bare levels the strained film's.", "hse06_gap_eV": 10.31, "r2scan_rvv10_gap_without_spin_orbit_coupling_eV": 8.72, "spin_orbit_coupling_included": true, "bare_ionisation_energy_eV": 10.77, "bare_electron_affinity_eV": 0.46}, "fit": "3 cells of YF₃(010) on 2 of CuInS₂(110), with [101] along [1-10], in 86.3 Å² and 240 atoms; the film is strained by +4.2% and −0.1% in the plane and −0.9% along its normal", "values": {"valence_offset_eV": -5.35, "conduction_offset_eV": 3.78, "work_of_separation_J_per_m2": 0.41, "shortest_distance_across_A": 2.12, "interface_dipole_eV": -0.4, "alignment": "straddling (type I), with the lower conduction edge in CuInS₂ and the higher valence edge in CuInS₂"}, "standard_errors": {}, "definitions": {"valence_offset_eV": "The film's valence edge less the substrate's.", "conduction_offset_eV": "The film's conduction edge less the substrate's.", "work_of_separation_J_per_m2": "The energy to part the interface into two relaxed slabs, with the film still strained.", "shortest_distance_across_A": "The shortest distance between an atom of the substrate and one of the film.", "interface_dipole_eV": "How far joining raises the film's levels against the substrate's, from where a common vacuum level puts them."}, "search": ["the learned potential PET-MAD, with D3's dispersion, relaxed 32 placings, and has a work of separation of 0.45 J/m² for this one", "CuInS₂ ends, before relaxing and in one cell of its face, in CuInS₂, CuInS₂ at 2.1 Å", "YF₃ ends, before relaxing and in one cell of its face, in F₂, Y₂F₂ at 1.3 Å, F₂ at 2.6 Å"], "other_endings": [], "bonding": "shortest distance across 2.12 Å (F–In, the film's atom first); contacts within 1.17 times their covalent radii and 0.7 Å of both atoms' shortest: F–In 1.2 per nm² at 2.12 Å, Y–S 4.6 per nm² at 2.85–3.09 Å", "structure": {"cell_A": [[4.459, 6.368, 0.0], [-9.094, 6.368, 0.0], [0.0, 0.0, 56.0]], "symbols": "S Cu In S S Cu In S S Cu In S S Cu In S S Cu In S S Cu In S S Cu In S S Cu In S S Cu In S S Cu In S S Cu In S S Cu In S S Cu In S S Cu In S S Cu In S S Cu In S S Cu In S S Cu In S S Cu In S S Cu In S S Cu In S S Cu In S S Cu In S S Cu In S F F Y Y F F F F F F Y Y F F F F F F Y Y F F F F F F Y Y F F F F F F Y Y F F F F F F Y Y F F F F F F Y Y F F F F F F Y Y F F F F F F Y Y F F F F F F Y Y F F F F F F Y Y F F F F F F Y Y F F F F F F Y Y F F F F F F Y Y F F F F F F Y Y F F F F F F Y Y F F F F F F Y Y F F F F F F Y Y F F F F", "substrate_atoms": 96, "positions_from_the_learned_potential_A": [[-3.39, 7.21, 6.79], [-0.85, 2.98, 7.47], [1.35, 6.0, 7.4], [1.05, 3.77, 6.67], [-4.75, 10.28, 8.74], [2.06, 3.31, 8.65], [-2.25, 6.4, 8.82], [-6.77, 7.34, 8.96], [1.14, 4.06, 10.64], [-5.69, 6.37, 10.75], [-1.18, 3.18, 10.75], [-3.5, 7.07, 10.88], [-6.91, 7.07, 12.59], [0.0, 0.0, 12.7], [2.23, 3.18, 12.7], [-4.55, 10.44, 12.81], [-3.39, 7.26, 14.53], [-1.16, 3.18, 14.64], [-5.71, 6.37, 14.64], [1.03, 3.89, 14.76], [-4.68, 10.26, 16.47], [-6.86, 9.55, 16.59], [0.0, 0.0, 16.59], [-6.78, 7.26, 16.7], [1.16, 4.07, 18.42], [-5.71, 6.37, 18.53], [-1.16, 3.18, 18.53], [-3.52, 7.07, 18.64], [-6.91, 7.07, 20.36], [0.0, 0.0, 20.47], [-6.86, 9.55, 20.47], [-4.55, 10.44, 20.59], [-3.39, 7.26, 22.31], [-1.16, 3.18, 22.42], [-5.71, 6.37, 22.42], [1.03, 3.89, 22.53], [-4.6, 10.19, 24.31], [-6.78, 9.51, 24.3], [-4.57, 12.66, 24.31], [-6.73, 7.23, 24.5], [1.16, 4.01, 26.09], [-5.72, 6.4, 26.47], [-1.1, 3.14, 26.03], [-3.5, 7.09, 26.57], [-6.98, 6.98, 28.26], [-8.95, 6.28, 27.62], [1.82, 3.04, 28.29], [-5.05, 10.57, 28.27], [-1.08, 0.84, 6.79], [-3.17, 9.35, 7.47], [-5.43, 6.0, 7.4], [-1.27, 10.14, 6.67], [-2.43, 3.92, 8.74], [-4.72, 3.31, 8.65], [-9.03, 6.4, 8.82], [0.01, 7.34, 8.96], [-5.64, 4.06, 10.64], [1.09, 6.37, 10.75], [-3.5, 9.55, 10.75], [3.27, 7.07, 10.88], [-0.13, 7.07, 12.59], [-2.32, 6.37, 12.7], [-4.55, 3.18, 12.7], [-2.23, 4.07, 12.81], [-1.07, 0.89, 14.53], [-3.48, 9.55, 14.64], [1.07, 6.37, 14.64], [-1.29, 10.26, 14.76], [-2.36, 3.89, 16.47], [-0.09, 9.55, 16.59], [-2.32, 6.37, 16.59], [-0.0, 7.26, 16.7], [-5.62, 4.07, 18.42], [1.07, 6.37, 18.53], [-3.48, 9.55, 18.53], [3.26, 7.07, 18.64], [-0.13, 7.07, 20.36], [-2.32, 6.37, 20.47], [-0.09, 9.55, 20.47], [-2.23, 4.07, 20.59], [-1.07, 0.89, 22.31], [-3.48, 9.55, 22.42], [1.07, 6.37, 22.42], [-1.29, 10.26, 22.53], [-2.47, 3.96, 24.16], [-0.16, 9.53, 24.4], [-2.4, 6.44, 24.43], [-0.05, 7.25, 24.46], [-5.69, 4.11, 26.19], [0.95, 6.27, 26.28], [-3.56, 9.59, 26.56], [3.13, 7.07, 26.18], [0.27, 7.06, 28.29], [-1.7, 6.27, 27.66], [-4.23, 3.11, 27.89], [-1.98, 4.08, 28.13], [-7.05, 6.93, 49.33], [-1.71, 10.13, 49.33], [-5.82, 8.32, 48.08], [-2.96, 11.5, 48.08], [4.1, 6.14, 48.15], [-3.82, 9.33, 48.17], [-1.64, 10.18, 46.77], [-7.12, 7.01, 46.76], [-0.33, 1.75, 45.96], [-3.87, 11.28, 45.96], [-5.28, 9.98, 44.67], [-8.01, 6.8, 44.67], [-5.92, 5.79, 44.66], [1.77, 2.59, 44.65], [-3.85, 11.26, 43.39], [-0.36, 1.72, 43.4], [-7.19, 7.0, 42.54], [-1.58, 10.18, 42.54], [-5.74, 8.28, 41.27], [-3.02, 11.47, 41.27], [3.97, 6.1, 41.28], [-3.7, 9.3, 41.28], [-1.58, 10.18, 40.01], [-7.19, 7.01, 40.01], [-0.36, 1.72, 39.15], [-3.85, 11.26, 39.16], [-5.29, 9.99, 37.89], [-8.02, 6.8, 37.89], [-5.91, 5.79, 37.89], [1.76, 2.6, 37.89], [-3.85, 11.26, 36.62], [-0.36, 1.72, 36.62], [-7.19, 7.0, 35.77], [-1.58, 10.18, 35.77], [-5.74, 8.3, 34.51], [-3.03, 11.5, 34.56], [3.96, 6.12, 34.54], [-3.69, 9.31, 34.5], [-1.59, 10.2, 33.32], [-7.2, 7.09, 33.25], [-0.27, 1.78, 32.29], [-3.9, 11.4, 32.51], [-4.91, 9.92, 31.12], [-7.89, 6.88, 31.06], [-5.78, 6.08, 31.35], [-6.88, 8.91, 30.8], [-3.12, 11.13, 30.3], [-0.05, 1.95, 29.76], [-2.53, 6.93, 49.33], [-1.65, 3.76, 49.33], [-1.3, 8.32, 48.08], [-2.9, 5.13, 48.08], [-4.93, 6.14, 48.15], [-3.76, 2.96, 48.17], [-1.59, 3.82, 46.77], [-2.61, 7.01, 46.76], [-4.91, 8.11, 45.96], [-3.81, 4.92, 45.96], [-0.76, 9.98, 44.67], [-3.5, 6.8, 44.67], [-1.4, 5.79, 44.66], [-2.81, 8.96, 44.65], [-3.79, 4.89, 43.39], [-4.94, 8.09, 43.4], [-2.67, 7.0, 42.54], [-1.52, 3.81, 42.54], [-1.22, 8.28, 41.27], [-2.96, 5.1, 41.27], [-5.07, 6.1, 41.28], [-3.64, 2.93, 41.28], [-1.52, 3.81, 40.01], [-2.67, 7.01, 40.01], [-4.94, 8.09, 39.15], [-3.79, 4.89, 39.16], [-0.77, 9.99, 37.89], [-3.5, 6.8, 37.89], [-1.39, 5.79, 37.89], [-2.82, 8.97, 37.89], [-3.79, 4.89, 36.62], [-4.94, 8.09, 36.62], [-2.67, 7.0, 35.77], [-1.52, 3.81, 35.77], [-1.23, 8.26, 34.5], [-3.01, 5.05, 34.52], [-5.05, 6.11, 34.48], [-3.65, 2.86, 34.47], [-1.59, 3.75, 33.17], [-2.58, 6.88, 33.22], [-4.86, 8.08, 32.47], [-3.77, 4.77, 32.36], [-1.09, 10.22, 31.17], [-3.54, 6.71, 31.17], [-1.4, 5.79, 30.88], [-2.82, 8.87, 31.44], [-4.09, 4.94, 29.84], [-4.49, 8.07, 29.82], [1.99, 6.93, 49.33], [-6.22, 10.13, 49.33], [-1.25, 1.95, 48.08], [1.62, 5.13, 48.08], [-0.42, 6.14, 48.15], [0.76, 2.96, 48.17], [-6.16, 10.18, 46.77], [1.91, 7.01, 46.76], [-0.39, 8.11, 45.96], [0.71, 4.92, 45.96], [-0.71, 3.61, 44.67], [1.02, 6.8, 44.67], [3.11, 5.79, 44.66], [-2.75, 2.59, 44.65], [0.73, 4.89, 43.39], [-0.42, 8.09, 43.4], [1.85, 7.0, 42.54], [-6.1, 10.18, 42.54], [-1.17, 1.91, 41.27], [1.56, 5.1, 41.27], [-0.55, 6.1, 41.28], [0.88, 2.93, 41.28], [-6.1, 10.18, 40.01], [1.85, 7.01, 40.01], [-0.42, 8.09, 39.15], [0.73, 4.89, 39.16], [-0.72, 3.62, 37.89], [1.02, 6.8, 37.89], [3.12, 5.79, 37.89], [-2.76, 2.6, 37.89], [0.73, 4.89, 36.62], [-0.42, 8.09, 36.62], [1.85, 7.0, 35.77], [-6.1, 10.18, 35.77], [-1.15, 1.9, 34.49], [1.57, 5.09, 34.49], [-0.46, 6.13, 34.46], [0.85, 2.96, 34.49], [-6.11, 10.17, 33.17], [1.9, 6.94, 33.12], [-0.36, 8.13, 32.04], [0.66, 4.82, 32.29], [-0.87, 3.58, 31.01], [1.05, 6.61, 31.02], [3.2, 5.75, 30.85], [-2.64, 2.3, 30.74], [0.8, 4.52, 29.73], [-1.41, 9.38, 29.22]], "relaxed_positions_A": [[-3.39, 7.21, 6.79], [-0.85, 2.98, 7.47], [1.35, 6.0, 7.4], [1.05, 3.77, 6.67], [-4.75, 10.28, 8.74], [2.06, 3.31, 8.65], [-2.25, 6.4, 8.82], [-6.77, 7.34, 8.96], [1.14, 4.06, 10.64], [-5.69, 6.37, 10.75], [-1.18, 3.18, 10.75], [-3.5, 7.07, 10.88], [-6.91, 7.07, 12.59], [0.0, 0.0, 12.7], [2.23, 3.18, 12.7], [-4.55, 10.44, 12.81], [-3.39, 7.26, 14.53], [-1.16, 3.18, 14.64], [-5.71, 6.37, 14.64], [1.03, 3.89, 14.76], [-4.68, 10.26, 16.47], [-6.86, 9.55, 16.59], [0.0, 0.0, 16.59], [-6.78, 7.26, 16.7], [1.16, 4.07, 18.42], [-5.71, 6.37, 18.53], [-1.16, 3.18, 18.53], [-3.52, 7.07, 18.64], [-6.91, 7.07, 20.36], [0.0, 0.0, 20.47], [-6.86, 9.55, 20.47], [-4.55, 10.44, 20.59], [-3.39, 7.26, 22.31], [-1.16, 3.18, 22.42], [-5.71, 6.37, 22.42], [1.03, 3.89, 22.53], [-4.6, 10.19, 24.32], [-6.78, 9.52, 24.31], [-4.56, 12.66, 24.29], [-6.72, 7.23, 24.51], [1.16, 4.05, 26.08], [-5.7, 6.39, 26.49], [-1.1, 3.14, 26.04], [-3.48, 7.09, 26.58], [-6.99, 6.98, 28.28], [-8.96, 6.27, 27.64], [1.85, 3.03, 28.24], [-5.05, 10.56, 28.3], [-1.08, 0.84, 6.79], [-3.17, 9.35, 7.47], [-5.43, 6.0, 7.4], [-1.27, 10.14, 6.67], [-2.43, 3.92, 8.74], [-4.72, 3.31, 8.65], [-9.03, 6.4, 8.82], [0.01, 7.34, 8.96], [-5.64, 4.06, 10.64], [1.09, 6.37, 10.75], [-3.5, 9.55, 10.75], [3.27, 7.07, 10.88], [-0.13, 7.07, 12.59], [-2.32, 6.37, 12.7], [-4.55, 3.18, 12.7], [-2.23, 4.07, 12.81], [-1.07, 0.89, 14.53], [-3.48, 9.55, 14.64], [1.07, 6.37, 14.64], [-1.29, 10.26, 14.76], [-2.36, 3.89, 16.47], [-0.09, 9.55, 16.59], [-2.32, 6.37, 16.59], [-0.0, 7.26, 16.7], [-5.62, 4.07, 18.42], [1.07, 6.37, 18.53], [-3.48, 9.55, 18.53], [3.26, 7.07, 18.64], [-0.13, 7.07, 20.36], [-2.32, 6.37, 20.47], [-0.09, 9.55, 20.47], [-2.23, 4.07, 20.59], [-1.07, 0.89, 22.31], [-3.48, 9.55, 22.42], [1.07, 6.37, 22.42], [-1.29, 10.26, 22.53], [-2.46, 3.95, 24.17], [-0.15, 9.55, 24.39], [-2.39, 6.43, 24.41], [-0.05, 7.26, 24.46], [-5.67, 4.11, 26.2], [0.96, 6.3, 26.28], [-3.54, 9.58, 26.56], [3.14, 7.07, 26.19], [0.27, 7.06, 28.32], [-1.7, 6.26, 27.68], [-4.21, 3.1, 27.9], [-1.96, 4.07, 28.17], [-7.04, 6.93, 49.33], [-1.7, 10.12, 49.32], [-5.81, 8.32, 48.08], [-2.95, 11.5, 48.08], [4.11, 6.14, 48.14], [-3.81, 9.33, 48.16], [-1.63, 10.18, 46.76], [-7.11, 7.0, 46.76], [-0.32, 1.74, 45.96], [-3.86, 11.28, 45.95], [-5.27, 9.98, 44.67], [-8.0, 6.79, 44.67], [-5.91, 5.78, 44.65], [1.78, 2.59, 44.65], [-3.84, 11.26, 43.39], [-0.35, 1.72, 43.39], [-7.18, 7.0, 42.54], [-1.57, 10.17, 42.54], [-5.73, 8.28, 41.27], [-3.01, 11.46, 41.27], [3.98, 6.1, 41.27], [-3.69, 9.29, 41.27], [-1.57, 10.17, 40.01], [-7.18, 7.0, 40.0], [-0.35, 1.71, 39.15], [-3.84, 11.26, 39.15], [-5.28, 9.98, 37.88], [-8.01, 6.79, 37.88], [-5.9, 5.79, 37.88], [1.77, 2.6, 37.88], [-3.84, 11.26, 36.62], [-0.35, 1.72, 36.62], [-7.18, 7.0, 35.77], [-1.57, 10.17, 35.76], [-5.74, 8.3, 34.5], [-3.01, 11.5, 34.55], [3.97, 6.12, 34.55], [-3.69, 9.31, 34.52], [-1.58, 10.21, 33.33], [-7.19, 7.08, 33.26], [-0.26, 1.78, 32.32], [-3.89, 11.37, 32.53], [-4.91, 9.9, 31.12], [-7.89, 6.86, 31.07], [-5.77, 6.07, 31.37], [-6.88, 8.87, 30.87], [-3.11, 11.12, 30.33], [-0.07, 1.91, 29.81], [-2.52, 6.93, 49.33], [-1.64, 3.75, 49.32], [-1.29, 8.32, 48.08], [-2.89, 5.13, 48.08], [-4.92, 6.14, 48.14], [-3.75, 2.96, 48.16], [-1.58, 3.81, 46.76], [-2.6, 7.0, 46.76], [-4.9, 8.11, 45.96], [-3.8, 4.91, 45.95], [-0.75, 9.98, 44.67], [-3.49, 6.79, 44.67], [-1.39, 5.78, 44.65], [-2.8, 8.96, 44.65], [-3.78, 4.89, 43.39], [-4.93, 8.08, 43.39], [-2.66, 7.0, 42.54], [-1.51, 3.81, 42.54], [-1.21, 8.28, 41.27], [-2.95, 5.1, 41.27], [-5.06, 6.1, 41.27], [-3.63, 2.92, 41.27], [-1.51, 3.81, 40.01], [-2.66, 7.0, 40.0], [-4.93, 8.08, 39.15], [-3.78, 4.89, 39.15], [-0.76, 9.98, 37.88], [-3.49, 6.79, 37.88], [-1.38, 5.79, 37.88], [-2.81, 8.96, 37.88], [-3.78, 4.89, 36.62], [-4.93, 8.08, 36.62], [-2.66, 7.0, 35.77], [-1.51, 3.81, 35.76], [-1.22, 8.26, 34.47], [-2.99, 5.05, 34.51], [-5.04, 6.11, 34.5], [-3.65, 2.87, 34.49], [-1.58, 3.76, 33.18], [-2.57, 6.87, 33.23], [-4.84, 8.07, 32.49], [-3.78, 4.77, 32.39], [-1.09, 10.21, 31.17], [-3.53, 6.7, 31.18], [-1.4, 5.78, 30.92], [-2.8, 8.85, 31.46], [-4.08, 4.92, 29.88], [-4.49, 8.06, 29.85], [2.0, 6.93, 49.33], [-6.21, 10.12, 49.32], [-1.24, 1.95, 48.08], [1.63, 5.13, 48.08], [-0.41, 6.14, 48.14], [0.77, 2.96, 48.16], [-6.15, 10.18, 46.76], [1.92, 7.0, 46.76], [-0.38, 8.11, 45.96], [0.72, 4.91, 45.95], [-0.7, 3.61, 44.67], [1.03, 6.79, 44.67], [3.12, 5.78, 44.65], [-2.74, 2.59, 44.65], [0.74, 4.89, 43.39], [-0.41, 8.08, 43.39], [1.86, 7.0, 42.54], [-6.09, 10.17, 42.54], [-1.16, 1.91, 41.27], [1.57, 5.1, 41.27], [-0.54, 6.1, 41.27], [0.89, 2.92, 41.27], [-6.09, 10.17, 40.01], [1.86, 7.0, 40.0], [-0.41, 8.08, 39.15], [0.74, 4.89, 39.15], [-0.71, 3.61, 37.88], [1.03, 6.79, 37.88], [3.13, 5.79, 37.88], [-2.75, 2.6, 37.88], [0.74, 4.89, 36.62], [-0.41, 8.08, 36.62], [1.86, 7.0, 35.77], [-6.09, 10.17, 35.76], [-1.15, 1.9, 34.48], [1.58, 5.09, 34.47], [-0.45, 6.14, 34.47], [0.85, 2.96, 34.51], [-6.11, 10.16, 33.18], [1.92, 6.94, 33.13], [-0.36, 8.13, 32.1], [0.66, 4.83, 32.32], [-0.85, 3.56, 31.01], [1.07, 6.6, 31.01], [3.21, 5.73, 30.9], [-2.65, 2.3, 30.79], [0.82, 4.5, 29.77], [-1.39, 9.36, 29.25]], "largest_force_eV_per_A": 0.019}, "notes_on_the_results": {"warnings": ["The joined cell has rearranged, moving an atom of F in YF₃ by 1.7 Å, and another search could end elsewhere.", "The crystals have begun to react or mix, and the values include that. These atoms have lost at least half of their shortest bonds to their own crystal, and are bonded to the other: 1 F of YF₃ (from Y to In)."]}, "run_times": ["structure search with the learned potential PET-MAD and D3 (240 atoms): 507 s on 16 vCPUs (Intel Xeon).", "r²SCAN+rVV10 potentials and edges of a bulk crystal in our DFT code, 2 runs (8 to 16 atoms): 5 s each on 16 vCPUs (AMD EPYC).", "HSE06 band edges of a bulk crystal in our DFT code, 2 runs (8 to 16 atoms): 9 s each on 16 vCPUs (AMD EPYC, Intel Xeon).", "r²SCAN+rVV10 relaxation of a slab in our DFT code, 3 runs (96 to 240 atoms): 54 to 732 s each on 16 vCPUs (AMD EPYC, Intel Xeon).", "r²SCAN+rVV10 single point of a slab in our DFT code, 3 runs (96 to 240 atoms): 51 to 384 s each on 16 vCPUs (AMD EPYC)."]}